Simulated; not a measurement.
{"formula": "Y2Pd4AlSn3", "space_group": "P-4m2", "property": "Bader charges", "method": {"name": "r²SCAN, with Bader's analysis of the density", "program": "our DFT code", "known_error": "In our tests on over 100 crystals, our DFT code's and VASP's mean charges of an element differed by 0.01 e in the median, and by about 0.3 e at most, in perchlorates, where our DFT code's match a calculation with all the electrons."}, "notes": ["Sites are numbered by element in the order of the structure's list, and are given only where an element's atoms differ by 0.05 e or more.", "A Bader charge is not an oxidation state: in a salt it's usually smaller, and in an alloy it also counts how the atoms share the space.", "Our own script averages the atoms' charges, and gives any maximum of the density on a bond between two like atoms of a non-metal or metalloid to those atoms.", "Electrons between the atoms, as in an electride, count as an atom's unless the density has a maximum there.", "The values leave out spin–orbit coupling."], "values": {"mean_charges_e": {"Y": 1.76, "Pd": -1.27, "Al": 1.4, "Sn": 0.05}, "charges_of_unlike_sites_e": {"Pd1": -0.75, "Pd2": -0.75, "Pd3": -1.79}, "mean_basin_volumes_Å3": {"Y": 17.3, "Pd": 23.9, "Al": 10.6, "Sn": 22.3}}, "structure": {"cell": {"a": 4.356, "c": 10.939}, "sites": [["Y", "2g", 0, 0.5, 0.2534], ["Pd", "1a", 0, 0, 0], ["Pd", "1b", 0.5, 0.5, 0], ["Pd", "2g", 0, 0.5, 0.6295], ["Al", "1c", 0.5, 0.5, 0.5], ["Sn", "1d", 0, 0, 0.5], ["Sn", "2g", 0, 0.5, 0.8642]], "relaxed_in": "r²SCAN", "starting_structure": "a guess, made by putting other elements into a known structure and scaling its cell"}, "ground_state": {"method": "r²SCAN", "program": "our DFT code", "energy_above_hull_meV_per_atom": 90, "magnetic_order": "none"}, "run_times": {"this_property": ["Our DFT code, r²SCAN single point with Bader charges (10 atoms, 432 k-points): 45 s on 4 vCPUs (AMD EPYC)."]}}